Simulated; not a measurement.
{"formula": "CsRa2Nb3O10", "space_group": "P4/mmm", "property": "orbital make-up of the electronic states", "method": {"name": "r²SCAN, with Löwdin's projections of the states", "program": "our DFT code", "known_error": "In our tests on 61 crystals, our DFT code and VASP agreed within 0.05 eV on a centre and 1 point on a share nine times in ten, but another choice of orbitals often changes a share by 10 to 60% of itself, and typically moves a centre by 0.1 eV, or by 0.3 for an early metal's d and 0.7 for a metal's p."}, "notes": ["Our DFT code projects the states on free atoms' orbitals, made orthogonal by Löwdin's method, and our own script averages over energy, so counts and shares are approximate.", "A shell's centre is the mean energy of the middle 80% of its filled states, over all its element's atoms, and its marks are the means around their 10% and 90% points. Its count includes its share of the bonds, so a formally empty shell has one too.", "What a shell has below the lowest energy that is counted, as in the 2s bands of N, O and F, is left out, so its count can be short.", "Energies are from the valence-band top, and states are counted down to −12 eV, or −17 for Cs 5p. A shell may have gaps between its marks, so its centre is a mean and needn't be a level. Weight in a distant band can pull a mark far out, and the centre too.", "The shares of the highest filled and the lowest empty state are means over any states that are degenerate with them. Those within 0.3 eV can differ, since a flatter band nearby can outweigh that state.", "The rest of the states lies in shells that aren't named, such as most elements' outer s, or in no orbital, as between the atoms. Most metals' empty p shells aren't projected on, so their neighbours' counts and shares take in part of that weight.", "The empty d shell of Ra is projected on for the shares, and not for the counts.", "The empty d shell of Cs isn't projected on, so the other atoms' shares take in part of that weight.", "The d shell of Ra is wide enough to take in part of the neighbours' states, so its weight in the filled states can be too high.", "These states are calculated without spin–orbit coupling, which would split Cs 5p.", "The remaining notes are on the crystal's structure and ground state.", "Nearly all the compounds of Ra from which the hull is built are copies of like elements' compounds, so a missing competing phase is likelier than usual.", "The gap in r²SCAN is typically 20 to 30% too narrow, by our tests.", "With spin–orbit coupling a gap in r²SCAN is usually too narrow, so it needn't be nearer the real one than the gap without."], "structure": {"cell": {"a": 3.983, "c": 16.223}, "sites": [["Cs", "1a", 0, 0, 0], ["Ra", "2g", 0, 0, 0.3557], ["Nb", "1d", 0.5, 0.5, 0.5], ["Nb", "2h", 0.5, 0.5, 0.2032], ["O", "2e", 0, 0.5, 0.5], ["O", "2h", 0.5, 0.5, 0.0955], ["O", "2h", 0.5, 0.5, 0.3785], ["O", "4i", 0, 0.5, 0.2281]], "relaxed_in": "r²SCAN", "starting_structure": "a guess, made by putting other elements into another crystal's structure, with its cell estimated from like compounds, by learned potentials and a fit to DFT's volumes"}, "values": {"filled_shells": {"Cs 5p": {"electrons_per_atom": 5.9, "centre_eV": -6.76, "lower_mark_eV": -7.2, "upper_mark_eV": -5.9}, "Nb 4d": {"electrons_per_atom": 2.6, "centre_eV": -3.49, "lower_mark_eV": -5.1, "upper_mark_eV": -2.2}, "O 2p": {"electrons_per_atom": 5.0, "centre_eV": -2.16, "lower_mark_eV": -4.3, "upper_mark_eV": -0.6}}, "shares_within_0.3_eV_of_the_valence_band_top_percent": {"O 2p": 95, "Ra 6d": 1, "Nb 4d": 1, "the rest": 4}, "shares_within_0.3_eV_of_the_conduction_band_bottom_percent": {"Nb 4d": 95, "O 2p": 4, "Ra 6d": 1, "the rest": 1}, "shares_of_the_highest_filled_state_percent": {"O 2p": 94, "Nb 4d": 1, "the rest": 5}, "shares_of_the_lowest_empty_state_percent": {"Nb 4d": 99, "Ra 6d": 1}}, "ground_state": {"method": "r²SCAN", "program": "our DFT code", "energy_above_hull_meV_per_atom": 9, "magnetic_order": "none"}, "notes_on_the_results": {"notes": ["The highest energy at which Cs 5p holds most of the states is −6.14 eV, and the next band begins 0.40 eV above that."]}, "run_times": {"this_property": ["Our DFT code, r²SCAN single point with density of states, 2 runs (16 atoms, 147 k-points, 784-point k-mesh for the density of states): 11 to 25 s each on 16 vCPUs.", "Of these, the runs added for the analysis of the shells (methods run: r²SCAN) used 6.7 vCPU-minutes.", "Of these, the runs added for the analysis of the band edges (methods run: r²SCAN) used 2.9 vCPU-minutes.", "A calculation may also rest on runs that weren't added for it."]}}